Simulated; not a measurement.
{"material": "F-43m ScPdSb(110) on C2/m Sc₂Si₂O₇(010)", "family": "junctions of semiconductors and insulators", "design": {"substrate": "Sc2Si2O7", "film": "ScPdSb", "fit": 1}, "method": "One abrupt interface between two stoichiometric slabs in vacuum, at 0 K, with the film strained to the substrate. Indices are on the axes of each space group's standard setting. Each crystal was relaxed beforehand in r²SCAN+rVV10 in VASP. The learned potential PET-MAD ranked its faces and endings, and with D3 chose the arrangement, and but for magnetic metals and some other magnets set the film's thinning and inner displacements and each slab's far face, which DFT holds as they are. r²SCAN+rVV10 in our DFT code (PAW, 480 eV, dipole correction) relaxed up to 6 Å on each side of the interface, and the same atoms of each slab alone, for up to three pairs of endings. The values are those of the pair with the highest work of separation less the cost of its two cuts, which is the potential's less what the bare slabs gain in DFT. Band edges are those of the unstrained bulk crystals in HSE06, plus any spin–orbit shift from r²SCAN in VASP, lined up by the atoms' potentials in each slab's middle, and followed to the interface along any field there.", "check_against_measurements": {"summary": "The valence offsets were compared with published measurements on 103 pairs, whatever face was measured, and the conduction offsets on 40, many of them derived from measured gaps. They were 0.91 and 0.93 eV off (root mean square). Half of the valence offsets were within 0.38 eV, but 19 missed by over 1 eV, and the worst by 3.9 eV. Sorted afterwards, those with a face that is said to be made neutral by a partly filled plane, or with a warning of a field, did no better than predicting no change, and those with a gap of over 6 eV were about 1.2 eV off. The work and the dipole are unchecked. About a fifth of the library was added after this comparison: most of its magnets, ordered alloys and semimetals, every crystal of over 24 atoms, and those with Pr, Nd or a noble gas.", "properties": {"valence offset": {"bar": "missed, with a mean error in a change of 0.92 eV, against a bar of 0.35 and 1.76 for predicting no change", "least_change_taken_as_resolved": "0.95 eV"}, "conduction offset": {"bar": "missed, with a mean error in a change of 0.70 eV, against a bar of 0.35 and 1.42 for predicting no change", "least_change_taken_as_resolved": "0.95 eV"}}}, "known_limit": "Our DFT code often warns that a k-mesh, which is shifted off Γ, lacks the crystal's symmetry. For 107 bulk crystals with that warning, the HSE06 gaps were within 0.1 eV of VASP's. Its effect on the slabs is untested.", "warnings": ["Nothing tests whether the two crystals would react, or whether this interface could be grown. Other faces, endings or oxygen contents can give very different values."], "caution": "Some of these results are doubtful; see the notes after them.", "substrate": {"formula": "Sc2Si2O7", "space_group": "C2/m", "lattice_lengths_A": [6.513, 8.496, 4.681], "face": "(010)", "cells_in_the_ending": 1, "outer_planes_before_relaxing": "ScO₂, Si₂O₃ at 1.6 Å, ScO₂ at 3.1 Å", "hse06_gap_eV": 6.39, "r2scan_rvv10_gap_without_spin_orbit_coupling_eV": 4.94, "spin_orbit_coupling_included": false, "bare_ionisation_energy_eV": 7.29, "bare_electron_affinity_eV": 0.9}, "film": {"formula": "ScPdSb", "space_group": "F-43m", "lattice_lengths_A": [6.328, 6.328, 6.328], "face": "(110)", "cells_in_the_ending": 1, "outer_planes_before_relaxing": "ScPdSb, ScPdSb at 2.2 Å", "note": "The lattice lengths are the unstrained crystal's, and the bare levels the strained film's.", "hse06_gap_eV": 0.4, "r2scan_rvv10_gap_without_spin_orbit_coupling_eV": 0.33, "spin_orbit_coupling_included": true, "bare_ionisation_energy_eV": 4.07, "bare_electron_affinity_eV": 3.67}, "fit": "3 cells of ScPdSb(110) on 3 of Sc₂Si₂O₇(010), with [1-10] along [001], in 89.2 Å² and 255 atoms; the film is strained by +4.9% and +0.2% in the plane and −1.4% along its normal", "values": {"valence_offset_eV": 4.86, "conduction_offset_eV": -1.13, "work_of_separation_J_per_m2": 1.34, "shortest_distance_across_A": 2.07, "interface_dipole_eV": 1.64, "alignment": "straddling (type I), with the lower conduction edge in ScPdSb and the higher valence edge in ScPdSb"}, "standard_errors": {}, "definitions": {"valence_offset_eV": "The film's valence edge less the substrate's.", "conduction_offset_eV": "The film's conduction edge less the substrate's.", "work_of_separation_J_per_m2": "The energy to part the interface into two relaxed slabs, with the film still strained.", "shortest_distance_across_A": "The shortest distance between an atom of the substrate and one of the film.", "interface_dipole_eV": "How far joining raises the film's levels against the substrate's, from where a common vacuum level puts them."}, "search": ["the learned potential PET-MAD, with D3's dispersion, relaxed 32 placings, and has a work of separation of 1.49 J/m² for this one", "Sc₂Si₂O₇ ends, before relaxing and in one cell of its face, in ScO₂, Si₂O₃ at 1.6 Å, ScO₂ at 3.1 Å", "ScPdSb ends, before relaxing and in one cell of its face, in ScPdSb, ScPdSb at 2.2 Å"], "other_endings": [], "bonding": "shortest distance across 2.07 Å (Sc–O, the film's atom first); contacts within 1.17 times their covalent radii and 0.7 Å of both atoms' shortest: Sc–O 5.6 per nm² at 2.07–2.19 Å, Pd–O 1.1 per nm² at 2.31 Å, Sb–Sc 4.5 per nm² at 2.69–3.44 Å, Pd–Sc 2.2 per nm² at 2.79–2.93 Å", "structure": {"cell_A": [[4.681, 0.0, 0.0], [0.382, 19.059, 0.0], [0.0, 0.0, 56.0]], "symbols": "Sc O O Si Si O O O O O Sc Sc O O Si Si O O O O O Sc Sc O O Si Si O O O O O Sc Sc O O Si Si O O O O O Sc Sc O O Si Si O O O O O Sc Sc O O Si Si O O O O O Sc Sc O O Si Si O O O O O Sc Sc O O Si Si O O O O O Sc Sc O O Si Si O O O O O Sc Sc O O Si Si O O O O O Sc Sc O O Si Si O O O O O Sc Sc O O Si Si O O O O O Sc Sc O O Si Si O O O O O Sc Sc O O Si Si O O O O O Sc Sc O O Si Si O O O O O Sc Sc Pd Sb Sc Pd Sb Sc Pd Sb Sc Pd Sb Sc Pd Sb Sc Pd Sb Sc Pd Sb Sc Pd Sb Sc Pd Sb Sc Pd Sb Sc Pd Sb Sc Pd Sb Sc Pd Sb Sc Pd Sb Sc Pd Sb Sc Pd Sb Sc Pd Sb Sc Pd Sb Sc Pd Sb Sc Pd Sb Sc Pd Sb Sc Pd Sb Sc Pd Sb Sc Pd Sb Sc Pd Sb Sc Pd Sb Sc Pd Sb Sc Pd Sb Sc Pd Sb Sc Pd Sb", "substrate_atoms": 165, "positions_from_the_learned_potential_A": [[3.96, 3.18, 7.1], [0.71, 1.76, 7.02], [2.53, 4.6, 7.02], [1.69, 4.95, 8.35], [1.56, 1.4, 8.35], [2.72, 19.06, 8.21], [0.4, 3.93, 8.55], [2.84, 2.42, 8.55], [2.59, 4.91, 9.72], [0.65, 1.44, 9.72], [3.96, 3.18, 10.13], [4.68, 0.0, 11.06], [4.61, 4.68, 11.37], [3.31, 1.67, 11.37], [2.37, 1.75, 12.7], [0.87, 4.6, 12.7], [1.62, 3.18, 12.7], [1.16, 0.67, 12.7], [2.09, 5.68, 12.7], [3.3, 1.67, 14.04], [4.63, 4.68, 14.04], [0.0, -0.0, 14.32], [3.96, 3.18, 15.33], [0.66, 1.5, 15.61], [2.59, 4.85, 15.61], [1.66, 4.93, 16.95], [1.59, 1.42, 16.95], [2.34, -0.0, 16.95], [0.44, 3.85, 16.95], [2.81, 2.5, 16.95], [2.59, 4.85, 18.29], [0.66, 1.5, 18.29], [3.96, 3.18, 18.57], [0.0, -0.0, 19.58], [4.63, 4.68, 19.86], [3.3, 1.67, 19.86], [2.37, 1.75, 21.2], [0.87, 4.6, 21.2], [1.62, 3.18, 21.2], [1.16, 0.67, 21.2], [2.09, 5.68, 21.2], [3.29, 1.69, 22.55], [4.63, 4.67, 22.56], [4.67, 0.01, 22.79], [3.96, 3.18, 23.83], [0.67, 1.51, 24.06], [2.6, 4.86, 24.18], [1.67, 4.92, 25.53], [1.55, 1.36, 25.42], [2.75, 19.03, 25.46], [0.42, 3.85, 25.52], [2.76, 2.47, 25.46], [2.56, 4.86, 26.91], [0.52, 1.31, 26.68], [3.87, 3.11, 27.04], [2.53, 9.53, 7.1], [3.96, 8.11, 7.02], [1.1, 10.95, 7.02], [0.26, 11.31, 8.35], [4.81, 7.75, 8.35], [0.91, 6.35, 8.21], [3.65, 10.28, 8.55], [1.41, 8.78, 8.55], [1.16, 11.27, 9.72], [3.9, 7.79, 9.72], [2.53, 9.53, 10.13], [3.25, 6.35, 11.06], [3.18, 11.03, 11.37], [1.88, 8.03, 11.37], [0.94, 8.11, 12.7], [4.12, 10.95, 12.7], [4.87, 9.53, 12.7], [4.4, 7.03, 12.7], [0.66, 12.03, 12.7], [1.87, 8.03, 14.04], [3.19, 11.03, 14.04], [3.25, 6.35, 14.32], [2.53, 9.53, 15.33], [3.91, 7.85, 15.61], [1.15, 11.2, 15.61], [4.91, 11.28, 16.95], [0.16, 7.78, 16.95], [0.91, 6.35, 16.95], [3.69, 10.2, 16.95], [1.38, 8.86, 16.95], [1.15, 11.2, 18.29], [3.91, 7.85, 18.29], [2.53, 9.53, 18.57], [3.25, 6.35, 19.58], [3.19, 11.03, 19.86], [1.87, 8.03, 19.86], [0.94, 8.11, 21.2], [4.12, 10.95, 21.2], [4.87, 9.53, 21.2], [4.4, 7.03, 21.2], [0.66, 12.03, 21.2], [1.88, 8.04, 22.55], [3.22, 11.03, 22.55], [3.25, 6.35, 22.81], [2.6, 9.53, 23.8], [3.94, 7.84, 24.13], [1.27, 11.21, 24.16], [0.35, 11.34, 25.5], [0.17, 7.76, 25.48], [0.91, 6.34, 25.55], [3.79, 10.27, 25.47], [1.42, 8.83, 25.44], [1.27, 11.33, 26.87], [3.92, 7.93, 26.8], [2.6, 9.48, 26.91], [1.1, 15.88, 7.1], [2.53, 14.46, 7.02], [4.35, 17.3, 7.02], [3.51, 17.66, 8.35], [3.37, 14.11, 8.35], [4.16, 12.71, 8.21], [2.22, 16.64, 8.55], [4.66, 15.13, 8.55], [4.41, 17.62, 9.72], [2.47, 14.15, 9.72], [1.1, 15.88, 10.13], [1.81, 12.71, 11.06], [1.75, 17.39, 11.37], [0.45, 14.38, 11.37], [4.19, 14.46, 12.7], [2.69, 17.31, 12.7], [3.44, 15.88, 12.7], [2.97, 13.38, 12.7], [3.91, 18.39, 12.7], [0.44, 14.38, 14.04], [1.76, 17.38, 14.04], [1.81, 12.71, 14.32], [1.1, 15.88, 15.33], [2.48, 14.21, 15.61], [4.4, 17.56, 15.61], [3.47, 17.64, 16.95], [3.41, 14.13, 16.95], [4.16, 12.71, 16.95], [2.25, 16.56, 16.95], [4.62, 15.21, 16.95], [4.4, 17.56, 18.29], [2.48, 14.21, 18.29], [1.1, 15.88, 18.57], [1.81, 12.71, 19.58], [1.76, 17.38, 19.86], [0.44, 14.38, 19.86], [4.19, 14.46, 21.2], [2.69, 17.31, 21.2], [3.44, 15.88, 21.2], [2.97, 13.38, 21.2], [3.91, 18.39, 21.2], [0.43, 14.39, 22.54], [1.77, 17.39, 22.54], [1.81, 12.69, 22.78], [1.1, 15.89, 23.75], [2.44, 14.2, 24.05], [4.44, 17.57, 24.12], [3.53, 17.62, 25.48], [3.35, 14.07, 25.39], [4.23, 12.73, 25.39], [2.28, 16.56, 25.45], [4.52, 15.2, 25.35], [4.51, 17.58, 26.81], [2.34, 14.04, 26.68], [1.02, 15.78, 26.85], [3.93, 3.22, 48.68], [1.62, 4.78, 48.73], [3.97, 6.32, 48.98], [1.67, 6.31, 46.68], [3.91, 1.53, 46.62], [1.58, 3.06, 46.66], [3.94, 3.12, 44.45], [1.63, 4.7, 44.45], [3.99, 6.24, 44.45], [1.66, 6.29, 42.24], [3.91, 1.52, 42.24], [1.58, 3.06, 42.24], [3.94, 3.12, 40.03], [1.63, 4.7, 40.03], [3.99, 6.24, 40.03], [1.66, 6.29, 37.83], [3.91, 1.52, 37.83], [1.58, 3.06, 37.83], [3.94, 3.12, 35.62], [1.63, 4.7, 35.62], [3.99, 6.24, 35.62], [1.65, 6.32, 33.41], [3.91, 1.53, 33.47], [1.57, 3.08, 33.47], [3.84, 3.09, 31.33], [1.61, 4.68, 31.27], [3.97, 6.14, 31.21], [1.88, 5.84, 28.7], [3.39, 1.48, 29.26], [1.21, 2.93, 29.23], [4.18, 15.93, 48.68], [1.87, 17.48, 48.73], [4.22, 19.03, 48.98], [1.92, 19.02, 46.68], [4.16, 14.23, 46.62], [1.83, 15.77, 46.66], [4.19, 15.82, 44.45], [1.88, 17.4, 44.45], [4.24, 18.95, 44.45], [1.91, 19.0, 42.24], [4.16, 14.23, 42.24], [1.84, 15.77, 42.24], [4.19, 15.82, 40.03], [1.88, 17.4, 40.03], [4.24, 18.95, 40.03], [1.91, 19.0, 37.83], [4.16, 14.23, 37.83], [1.84, 15.77, 37.83], [4.19, 15.82, 35.62], [1.88, 17.4, 35.62], [4.24, 18.95, 35.62], [1.92, 19.05, 33.48], [4.17, 14.16, 33.38], [1.86, 15.74, 33.47], [4.3, 15.85, 31.3], [1.89, 17.5, 31.4], [4.23, 18.9, 31.29], [0.79, 18.93, 28.13], [4.43, 14.38, 29.08], [2.11, 15.93, 29.32], [4.06, 9.57, 48.68], [1.74, 11.13, 48.73], [4.09, 12.68, 48.98], [1.8, 12.67, 46.68], [4.03, 7.88, 46.62], [1.71, 9.42, 46.66], [4.06, 9.47, 44.45], [1.76, 11.05, 44.45], [4.11, 12.59, 44.45], [1.79, 12.65, 42.24], [4.03, 7.87, 42.24], [1.71, 9.42, 42.24], [4.06, 9.47, 40.03], [1.76, 11.05, 40.03], [4.11, 12.59, 40.03], [1.79, 12.65, 37.83], [4.03, 7.87, 37.83], [1.71, 9.42, 37.83], [4.06, 9.47, 35.62], [1.76, 11.05, 35.62], [4.11, 12.59, 35.62], [1.8, 12.62, 33.33], [4.02, 7.86, 33.4], [1.71, 9.46, 33.41], [4.09, 9.42, 31.19], [1.78, 11.11, 31.13], [4.13, 12.56, 31.02], [1.84, 12.83, 28.29], [4.12, 7.43, 28.97], [1.74, 8.92, 29.48]], "relaxed_positions_A": [[3.96, 3.18, 7.1], [0.71, 1.76, 7.02], [2.53, 4.6, 7.02], [1.69, 4.95, 8.35], [1.56, 1.4, 8.35], [2.72, 19.06, 8.21], [0.4, 3.93, 8.55], [2.84, 2.42, 8.55], [2.59, 4.91, 9.72], [0.65, 1.44, 9.72], [3.96, 3.18, 10.13], [4.68, 0.0, 11.06], [4.61, 4.68, 11.37], [3.31, 1.67, 11.37], [2.37, 1.75, 12.7], [0.87, 4.6, 12.7], [1.62, 3.18, 12.7], [1.16, 0.67, 12.7], [2.09, 5.68, 12.7], [3.3, 1.67, 14.04], [4.63, 4.68, 14.04], [0.0, 0.0, 14.32], [3.96, 3.18, 15.33], [0.66, 1.5, 15.61], [2.59, 4.85, 15.61], [1.66, 4.93, 16.95], [1.59, 1.42, 16.95], [2.34, 0.0, 16.95], [0.44, 3.85, 16.95], [2.81, 2.5, 16.95], [2.59, 4.85, 18.29], [0.66, 1.5, 18.29], [3.96, 3.18, 18.57], [0.0, 0.0, 19.58], [4.63, 4.68, 19.86], [3.3, 1.67, 19.86], [2.37, 1.75, 21.2], [0.87, 4.6, 21.2], [1.62, 3.18, 21.2], [1.16, 0.67, 21.2], [2.09, 5.68, 21.2], [3.3, 1.69, 22.54], [4.62, 4.67, 22.54], [4.67, 0.01, 22.81], [3.96, 3.18, 23.85], [0.67, 1.52, 24.07], [2.61, 4.86, 24.18], [1.67, 4.93, 25.53], [1.55, 1.37, 25.44], [2.74, 19.04, 25.44], [0.42, 3.86, 25.51], [2.75, 2.48, 25.48], [2.55, 4.88, 26.91], [0.52, 1.31, 26.69], [3.87, 3.16, 27.05], [2.53, 9.53, 7.1], [3.96, 8.11, 7.02], [1.1, 10.95, 7.02], [0.26, 11.31, 8.35], [4.81, 7.75, 8.35], [0.91, 6.35, 8.21], [3.65, 10.28, 8.55], [1.41, 8.78, 8.55], [1.16, 11.27, 9.72], [3.9, 7.79, 9.72], [2.53, 9.53, 10.13], [3.25, 6.35, 11.06], [3.18, 11.03, 11.37], [1.88, 8.03, 11.37], [0.94, 8.11, 12.7], [4.12, 10.95, 12.7], [4.87, 9.53, 12.7], [4.4, 7.03, 12.7], [0.66, 12.03, 12.7], [1.87, 8.03, 14.04], [3.19, 11.03, 14.04], [3.25, 6.35, 14.32], [2.53, 9.53, 15.33], [3.91, 7.85, 15.61], [1.15, 11.2, 15.61], [4.91, 11.28, 16.95], [0.16, 7.78, 16.95], [0.91, 6.35, 16.95], [3.69, 10.2, 16.95], [1.38, 8.86, 16.95], [1.15, 11.2, 18.29], [3.91, 7.85, 18.29], [2.53, 9.53, 18.57], [3.25, 6.35, 19.58], [3.19, 11.03, 19.86], [1.87, 8.03, 19.86], [0.94, 8.11, 21.2], [4.12, 10.95, 21.2], [4.87, 9.53, 21.2], [4.4, 7.03, 21.2], [0.66, 12.03, 21.2], [1.89, 8.04, 22.53], [3.21, 11.04, 22.53], [3.25, 6.35, 22.83], [2.6, 9.54, 23.8], [3.95, 7.86, 24.08], [1.27, 11.2, 24.14], [0.35, 11.35, 25.48], [0.17, 7.77, 25.45], [0.91, 6.35, 25.49], [3.79, 10.28, 25.44], [1.42, 8.84, 25.42], [1.28, 11.33, 26.83], [3.89, 7.93, 26.74], [2.62, 9.48, 26.9], [1.1, 15.88, 7.1], [2.53, 14.46, 7.02], [4.35, 17.3, 7.02], [3.51, 17.66, 8.35], [3.37, 14.11, 8.35], [4.16, 12.71, 8.21], [2.22, 16.64, 8.55], [4.66, 15.13, 8.55], [4.41, 17.62, 9.72], [2.47, 14.15, 9.72], [1.1, 15.88, 10.13], [1.81, 12.71, 11.06], [1.75, 17.39, 11.37], [0.45, 14.38, 11.37], [4.19, 14.46, 12.7], [2.69, 17.31, 12.7], [3.44, 15.88, 12.7], [2.97, 13.38, 12.7], [3.91, 18.39, 12.7], [0.44, 14.38, 14.04], [1.76, 17.38, 14.04], [1.81, 12.71, 14.32], [1.1, 15.88, 15.33], [2.48, 14.21, 15.61], [4.4, 17.56, 15.61], [3.47, 17.64, 16.95], [3.41, 14.13, 16.95], [4.16, 12.71, 16.95], [2.25, 16.56, 16.95], [4.62, 15.21, 16.95], [4.4, 17.56, 18.29], [2.48, 14.21, 18.29], [1.1, 15.88, 18.57], [1.81, 12.71, 19.58], [1.76, 17.38, 19.86], [0.44, 14.38, 19.86], [4.19, 14.46, 21.2], [2.69, 17.31, 21.2], [3.44, 15.88, 21.2], [2.97, 13.38, 21.2], [3.91, 18.39, 21.2], [0.44, 14.39, 22.53], [1.76, 17.39, 22.53], [1.81, 12.7, 22.8], [1.1, 15.89, 23.78], [2.44, 14.21, 24.05], [4.44, 17.57, 24.13], [3.53, 17.63, 25.48], [3.35, 14.07, 25.39], [4.24, 12.74, 25.32], [2.29, 16.56, 25.45], [4.52, 15.21, 25.35], [4.52, 17.58, 26.81], [2.35, 14.03, 26.68], [1.03, 15.78, 26.86], [3.92, 3.18, 48.68], [1.6, 4.74, 48.73], [3.95, 6.29, 48.98], [1.66, 6.28, 46.68], [3.89, 1.49, 46.62], [1.57, 3.03, 46.66], [3.92, 3.08, 44.44], [1.62, 4.66, 44.44], [3.97, 6.21, 44.45], [1.65, 6.26, 42.24], [3.89, 1.49, 42.24], [1.57, 3.03, 42.24], [3.92, 3.08, 40.03], [1.62, 4.66, 40.03], [3.97, 6.21, 40.03], [1.65, 6.26, 37.83], [3.89, 1.49, 37.83], [1.57, 3.03, 37.83], [3.92, 3.08, 35.62], [1.62, 4.66, 35.62], [3.97, 6.21, 35.62], [1.65, 6.29, 33.41], [3.87, 1.5, 33.47], [1.54, 3.04, 33.47], [3.83, 3.07, 31.33], [1.6, 4.65, 31.29], [3.97, 6.11, 31.2], [1.84, 5.87, 28.74], [3.36, 1.5, 29.23], [1.19, 2.95, 29.2], [4.17, 15.89, 48.68], [1.86, 17.45, 48.73], [4.21, 19.0, 48.98], [1.91, 18.98, 46.68], [4.15, 14.2, 46.62], [1.82, 15.73, 46.66], [4.18, 15.79, 44.44], [1.87, 17.37, 44.44], [4.23, 18.91, 44.45], [1.9, 18.97, 42.24], [4.15, 14.19, 42.24], [1.82, 15.74, 42.24], [4.18, 15.79, 40.03], [1.87, 17.37, 40.03], [4.23, 18.91, 40.03], [1.9, 18.97, 37.83], [4.15, 14.19, 37.83], [1.82, 15.74, 37.83], [4.18, 15.79, 35.62], [1.87, 17.37, 35.62], [4.23, 18.91, 35.62], [1.9, 19.03, 33.48], [4.16, 14.13, 33.39], [1.84, 15.7, 33.48], [4.26, 15.84, 31.3], [1.86, 17.45, 31.44], [4.21, 18.86, 31.26], [0.8, 18.92, 28.16], [4.38, 14.35, 29.04], [2.07, 15.94, 29.33], [4.04, 9.54, 48.68], [1.73, 11.1, 48.73], [4.08, 12.64, 48.98], [1.78, 12.63, 46.68], [4.02, 7.84, 46.62], [1.69, 9.38, 46.66], [4.05, 9.44, 44.44], [1.74, 11.02, 44.44], [4.1, 12.56, 44.45], [1.77, 12.61, 42.24], [4.02, 7.84, 42.24], [1.7, 9.38, 42.24], [4.05, 9.44, 40.03], [1.74, 11.02, 40.03], [4.1, 12.56, 40.03], [1.77, 12.61, 37.83], [4.02, 7.84, 37.83], [1.7, 9.38, 37.83], [4.05, 9.44, 35.62], [1.74, 11.02, 35.62], [4.1, 12.56, 35.62], [1.79, 12.6, 33.32], [4.01, 7.83, 33.4], [1.69, 9.42, 33.4], [4.06, 9.4, 31.18], [1.77, 11.09, 31.15], [4.11, 12.53, 31.02], [1.82, 12.8, 28.32], [4.07, 7.44, 28.99], [1.68, 8.94, 29.44]], "largest_force_eV_per_A": 0.054}, "notes_on_the_results": {"warnings": ["In the slab of ScPdSb, the elements' potentials have shifted from the bulk's by amounts that differ by 0.27 eV, and their mean places its edges.", "The joined cell has next to no gap in r²SCAN, so the offsets depend on how the states there are filled.", "The joined cell has rearranged, moving an atom of Sc in ScPdSb by 1.4 Å, and another search could end elsewhere."]}, "run_times": ["structure search with the learned potential PET-MAD and D3 (255 atoms): 693 s on 16 vCPUs (AMD EPYC).", "r²SCAN+rVV10 potentials and edges of a bulk crystal in our DFT code, 2 runs (3 to 11 atoms): 5 to 10 s each on 16 vCPUs (AMD EPYC, Intel Xeon).", "HSE06 band edges of a bulk crystal in our DFT code, 2 runs (3 to 11 atoms): 7 to 9 s each on 16 vCPUs (AMD EPYC).", "r²SCAN+rVV10 relaxation of a slab in our DFT code, 3 runs (90 to 255 atoms): 166 to 3,290 s each on 16 vCPUs (AMD EPYC, Intel Xeon).", "r²SCAN+rVV10 single point of a slab in our DFT code (255 atoms): 441 s on 60 vCPUs (AMD EPYC).", "r²SCAN+rVV10 single point of a slab in our DFT code, 2 runs (90 to 165 atoms): 119 to 181 s each on 16 vCPUs (AMD EPYC, Intel Xeon)."]}